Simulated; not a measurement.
{"series": "Reactions of Zr(N(CH3)2)4, by its Zr–N(CH3)2, at models of a dielectric's sites", "what_changes": "the site", "about": "These values are gathered from the members' own records, and the series may have further members that aren't given here. A pair of members is compared in the methods that have both. The methods disagree on it if two put it in opposite orders, each by more than any stated margin, and it's otherwise too close to tell if one is within that margin. Signs are counted likewise. A percentage is null where the mean size is within the margin. Agreement between methods doesn't show that they're right.", "quantities": [{"quantity": "the reaction's enthalpy at 298 K, in kJ/mol", "methods_and_checks": ["Single points in def2-TZVPD in PySCF, on ωB97X-D3(BJ) structures (or in a few cases ωB97X-V's) that the learned potential OrbMol-v2 proposed, with harmonic thermal terms. Each is one reaction of free molecules in the gas, which was listed by rule, and the pair may react faster in another way. Against measurements on small molecules, ωB97M-V missed three of our five marks. Its reaction enthalpies are off by 7 kJ/mol on average (8%) in 27 cases with no transition metal, which passed, and by 20 (24%) in 14 with one, which missed. Its 16 rates of abstraction are off threefold on average, which passed. Its 12 other rates are off twentyfold, and their changes between like cases by 106%, which missed. The worst are its only two of transition metals: Ti(NMe2)4 with NH3 is ten million times too slow, for no known reason, and Fe(CO)4 with H2, which changes spin, 20,000 times too fast. Its 20 activation energies are off by 7 kJ/mol (42%), which missed. In that order CCSD(T), which lacks that Ti case, is off by 6%, 16%, elevenfold, eightfold and 21%. Four more cases have no calculated rate. Nearly all the rates are of silanes and germanes, and none is of Mo, W, Ru, Rh or Ir, nor of an exchange between centres, a silylation, an addition to an oxo or a transfer of O. The second reactant is a small molecule that stands for one site of a surface, and its other groups only cap the bonds that would go on into the solid. It's free in the gas, so it lacks the solid's stiffness, crowding and neighbouring sites, and a cap that bends round and binds can set a value or a trend. Each molecule is taken as a monomer, though some dimerise, as many of Al's do. No site's model was checked against a measurement on a surface. So a small difference between two sites may be chance."], "members": [{"member": "a carbosilane ring of two Si (a low-k SiOCH, as cyclo[CH2SiH2CH2SiH2]), at its Si–C: Zr(N(CH3)2)4 + cyclo[CH2SiH2CH2SiH2] → Zr(CH2SiH2CH2SiH2N(CH3)2)(N(CH3)2)3", "note": "In the product the new group has bent back and binds the metal again (Zr–N 2.60 Å, order 0.18), which lowers its enthalpy and entropy. A surface may not allow that, unless it's by a neighbouring group of the site itself.", "ωB97M-V": -88.0, "PW6B95-D3(BJ)": -81.4, "PBE0-D3(BJ)": -77.2, "r²SCAN-D4": -73.7}, {"member": "a hydride on nitride (silicon nitride, as SiH(NH2)3), at its Si–H: Zr(N(CH3)2)4 + SiH(NH2)3 → ZrH(N(CH3)2)3 + Si(NH2)3(N(CH3)2)", "note": "Its own record has doubts.", "ωB97M-V": 18.6, "PW6B95-D3(BJ)": 24.5, "PBE0-D3(BJ)": 25.9, "r²SCAN-D4": 26.0}, {"member": "a lone silanol, in its smallest model (silica, as SiH3OH), at its H–OSiH3: Zr(N(CH3)2)4 + SiH3OH → Zr(N(CH3)2)3(OSiH3) + HN(CH3)2", "note": "Its own record has doubts.", "ωB97M-V": -97.3, "PW6B95-D3(BJ)": -97.3, "PBE0-D3(BJ)": -92.9, "r²SCAN-D4": -96.8}, {"member": "a pair of neighbouring silanols (silica, as HOSiH2OSiH2OH), at its H–OSiH2OSiH2OH: Zr(N(CH3)2)4 + HOSiH2OSiH2OH → Zr(OSiH2OSiH2OH)(N(CH3)2)3 + HN(CH3)2", "note": "Its own record has doubts.", "ωB97M-V": -118.8, "PW6B95-D3(BJ)": -117.7, "PBE0-D3(BJ)": -117.3, "r²SCAN-D4": -120.1}, {"member": "a phenolic hydroxyl (an oxidised carbon mask, or a resist, as C6H5OH), at its H–OC6H5: Zr(N(CH3)2)4 + C6H5OH → Zr(OC6H5)(N(CH3)2)3 + HN(CH3)2", "ωB97M-V": -81.4, "PW6B95-D3(BJ)": -82.1, "PBE0-D3(BJ)": -78.3, "r²SCAN-D4": -81.7}, {"member": "a silanol on nitride (silicon nitride, as Si(OH)(NH2)3), at its H–OSi(NH2)3: Zr(N(CH3)2)4 + Si(OH)(NH2)3 → Zr(OSi(NH2)3)(N(CH3)2)3 + HN(CH3)2", "note": "In the product the new group has bent back and binds the metal again (Zr–N 2.53 Å, order 0.28), which lowers its enthalpy and entropy. A surface may not allow that, unless it's by a neighbouring group of the site itself. Its own record has other doubts.", "ωB97M-V": -93.1, "PW6B95-D3(BJ)": -91.6, "PBE0-D3(BJ)": -84.8, "r²SCAN-D4": -84.2}, {"member": "a silazane ring of two Si (silicon nitride, as cyclo[NHSiH2NHSiH2]), at its H–cyclo[NSiH2NHSiH2]: Zr(N(CH3)2)4 + cyclo[NHSiH2NHSiH2] → Zr(cyclo[NSiH2NHSiH2])(N(CH3)2)3 + HN(CH3)2", "note": "Its own record has doubts.", "ωB97M-V": -31.6, "PW6B95-D3(BJ)": -35.0, "PBE0-D3(BJ)": -32.6, "r²SCAN-D4": -29.6}, {"member": "a silazane ring of two Si (silicon nitride, as cyclo[NHSiH2NHSiH2]), at its Si–N: Zr(N(CH3)2)4 + cyclo[NHSiH2NHSiH2] → Zr(NHSiH2NHSiH2N(CH3)2)(N(CH3)2)3", "note": "In the product the new group has bent back and binds the metal again (Zr–N 2.58 Å, order 0.19), which lowers its enthalpy and entropy. A surface may not allow that, unless it's by a neighbouring group of the site itself. Its own record has other doubts.", "ωB97M-V": -139.2, "PW6B95-D3(BJ)": -129.3, "PBE0-D3(BJ)": -130.3, "r²SCAN-D4": -128.6}, {"member": "a siloxane ring of two Si (silica, as cyclo[OSiH2OSiH2]), at its Si–O: Zr(N(CH3)2)4 + cyclo[OSiH2OSiH2] → Zr(OSiH2OSiH2N(CH3)2)(N(CH3)2)3", "note": "In the product the new group has bent back and binds the metal again (Zr–N 2.62 Å, order 0.17), which lowers its enthalpy and entropy. A surface may not allow that, unless it's by a neighbouring group of the site itself. Its own record has other doubts.", "ωB97M-V": -203.7, "PW6B95-D3(BJ)": -195.4, "PBE0-D3(BJ)": -193.6, "r²SCAN-D4": -193.9}, {"member": "an amino group (silicon nitride, as Si(NH2)4), at its H–NHSi(NH2)3: Zr(N(CH3)2)4 + Si(NH2)4 → Zr(NHSi(NH2)3)(N(CH3)2)3 + HN(CH3)2", "note": "In the product the new group has bent back and binds the metal again (Zr–N 2.51 Å, order 0.29), which lowers its enthalpy and entropy. A surface may not allow that, unless it's by a neighbouring group of the site itself. Its own record has other doubts.", "ωB97M-V": -41.9, "PW6B95-D3(BJ)": -42.0, "PBE0-D3(BJ)": -39.2, "r²SCAN-D4": -34.0}, {"member": "an amino group (silicon nitride, as Si(NH2)4), at its Si–NH2: Zr(N(CH3)2)4 + Si(NH2)4 → Zr(N(CH3)2)3(NH2) + Si(NH2)3(N(CH3)2)", "ωB97M-V": 6.9, "PW6B95-D3(BJ)": 9.8, "PBE0-D3(BJ)": 10.3, "r²SCAN-D4": 10.8}, {"member": "an imide bridge (silicon nitride, as SiH3NHSiH3), at its H–N(SiH3)2: Zr(N(CH3)2)4 + SiH3NHSiH3 → Zr(N(SiH3)2)(N(CH3)2)3 + HN(CH3)2", "note": "Its own record has doubts.", "ωB97M-V": -33.1, "PW6B95-D3(BJ)": -37.9, "PBE0-D3(BJ)": -34.2, "r²SCAN-D4": -29.8}], "agreement": {"margin": 4.0, "all methods": {"on_each_member's_sign": {"agree": 12, "disagree": 0}, "on_each_pair's_order": {"agree": 63, "disagree": 1, "too_close_to_tell": 2}}, "PW6B95-D3(BJ) against ωB97M-V": {"on_each_member's_sign": {"agree": 12, "disagree": 0}, "on_each_pair's_order": {"agree": 64, "disagree": 0, "too_close_to_tell": 2}, "mean_difference": 2.27, "mean_absolute_difference_as_percent_of_the_mean_size": 4.7, "mean_absolute_difference_in_changes_between_members_as_percent_of_their_mean_size": 7.4}, "PBE0-D3(BJ) against ωB97M-V": {"on_each_member's_sign": {"agree": 12, "disagree": 0}, "on_each_pair's_order": {"agree": 64, "disagree": 0, "too_close_to_tell": 2}, "mean_difference": 4.87, "mean_absolute_difference_as_percent_of_the_mean_size": 6.6, "mean_absolute_difference_in_changes_between_members_as_percent_of_their_mean_size": 6.7}, "r²SCAN-D4 against ωB97M-V": {"on_each_member's_sign": {"agree": 12, "disagree": 0}, "on_each_pair's_order": {"agree": 63, "disagree": 1, "too_close_to_tell": 2}, "mean_difference": 5.58, "mean_absolute_difference_as_percent_of_the_mean_size": 7.4, "mean_absolute_difference_in_changes_between_members_as_percent_of_their_mean_size": 8.0}}}, {"quantity": "the enthalpy of the fastest path's highest saddle over the free reactants at 298 K, in kJ/mol", "methods_and_checks": ["Single points in def2-TZVPD in PySCF, on ωB97X-D3(BJ) structures (or in a few cases ωB97X-V's) that the learned potential OrbMol-v2 proposed, with harmonic thermal terms. Each is one reaction of free molecules in the gas, which was listed by rule, and the pair may react faster in another way. Against measurements on small molecules, ωB97M-V missed three of our five marks. Its reaction enthalpies are off by 7 kJ/mol on average (8%) in 27 cases with no transition metal, which passed, and by 20 (24%) in 14 with one, which missed. Its 16 rates of abstraction are off threefold on average, which passed. Its 12 other rates are off twentyfold, and their changes between like cases by 106%, which missed. The worst are its only two of transition metals: Ti(NMe2)4 with NH3 is ten million times too slow, for no known reason, and Fe(CO)4 with H2, which changes spin, 20,000 times too fast. Its 20 activation energies are off by 7 kJ/mol (42%), which missed. In that order CCSD(T), which lacks that Ti case, is off by 6%, 16%, elevenfold, eightfold and 21%. Four more cases have no calculated rate. Nearly all the rates are of silanes and germanes, and none is of Mo, W, Ru, Rh or Ir, nor of an exchange between centres, a silylation, an addition to an oxo or a transfer of O. The second reactant is a small molecule that stands for one site of a surface, and its other groups only cap the bonds that would go on into the solid. It's free in the gas, so it lacks the solid's stiffness, crowding and neighbouring sites, and a cap that bends round and binds can set a value or a trend. Each molecule is taken as a monomer, though some dimerise, as many of Al's do. No site's model was checked against a measurement on a surface. So a small difference between two sites may be chance."], "members": [{"member": "a carbosilane ring of two Si (a low-k SiOCH, as cyclo[CH2SiH2CH2SiH2]), at its Si–C: Zr(N(CH3)2)4 + cyclo[CH2SiH2CH2SiH2] → Zr(CH2SiH2CH2SiH2N(CH3)2)(N(CH3)2)3", "note": "The highest saddle is also held by another of the model's groups (Zr–H 2.32 Å, order 0.18). Unless that is a neighbouring group of the site itself, a surface may not offer it, so the saddle may lie too low.", "ωB97M-V": 19.5, "PW6B95-D3(BJ)": 12.0, "PBE0-D3(BJ)": 22.8, "r²SCAN-D4": 31.3}, {"member": "a hydride on nitride (silicon nitride, as SiH(NH2)3), at its Si–H: Zr(N(CH3)2)4 + SiH(NH2)3 → ZrH(N(CH3)2)3 + Si(NH2)3(N(CH3)2)", "note": "The highest saddle is also held by another of the model's groups (Zr–N 2.42 Å, order 0.36). Unless that is a neighbouring group of the site itself, a surface may not offer it, so the saddle may lie too low. Its own record has other doubts.", "ωB97M-V": -45.5, "PW6B95-D3(BJ)": -50.7, "PBE0-D3(BJ)": -40.8, "r²SCAN-D4": -33.6}, {"member": "a lone silanol, in its smallest model (silica, as SiH3OH), at its H–OSiH3: Zr(N(CH3)2)4 + SiH3OH → Zr(N(CH3)2)3(OSiH3) + HN(CH3)2", "note": "Its path has no saddle, so no barrier was found beyond the reaction's own enthalpy. Its own record has doubts."}, {"member": "a pair of neighbouring silanols (silica, as HOSiH2OSiH2OH), at its H–OSiH2OSiH2OH, by way of its other OH: Zr(N(CH3)2)4 + HOSiH2OSiH2OH → Zr(OSiH2OSiH2OH)(N(CH3)2)3 + HN(CH3)2", "note": "Only paths on which the neighbouring OH passes the proton on were sought here, and the direct one may be lower. Its own record has other doubts.", "ωB97M-V": -73.0, "PW6B95-D3(BJ)": -69.4, "PBE0-D3(BJ)": -74.8, "r²SCAN-D4": -76.8}, {"member": "a pair of neighbouring silanols (silica, as HOSiH2OSiH2OH), at its H–OSiH2OSiH2OH: Zr(N(CH3)2)4 + HOSiH2OSiH2OH → Zr(OSiH2OSiH2OH)(N(CH3)2)3 + HN(CH3)2", "note": "Its path has no saddle, so no barrier was found beyond the reaction's own enthalpy. The proton passes straight from the first OH. Its own record has other doubts."}, {"member": "a silazane ring of two Si (silicon nitride, as cyclo[NHSiH2NHSiH2]), at its H–cyclo[NSiH2NHSiH2]: Zr(N(CH3)2)4 + cyclo[NHSiH2NHSiH2] → Zr(cyclo[NSiH2NHSiH2])(N(CH3)2)3 + HN(CH3)2", "note": "Its own record has doubts.", "ωB97M-V": -8.7, "PW6B95-D3(BJ)": -7.5, "PBE0-D3(BJ)": -15.9, "r²SCAN-D4": -11.7}, {"member": "a silazane ring of two Si (silicon nitride, as cyclo[NHSiH2NHSiH2]), at its Si–N: Zr(N(CH3)2)4 + cyclo[NHSiH2NHSiH2] → Zr(NHSiH2NHSiH2N(CH3)2)(N(CH3)2)3", "note": "Its own record has doubts.", "ωB97M-V": -76.3, "PW6B95-D3(BJ)": -79.5, "PBE0-D3(BJ)": -75.5, "r²SCAN-D4": -68.0}, {"member": "a siloxane ring of two Si (silica, as cyclo[OSiH2OSiH2]), at its Si–O: Zr(N(CH3)2)4 + cyclo[OSiH2OSiH2] → Zr(OSiH2OSiH2N(CH3)2)(N(CH3)2)3", "note": "Its own record has doubts.", "ωB97M-V": -129.5, "PW6B95-D3(BJ)": -129.0, "PBE0-D3(BJ)": -124.2, "r²SCAN-D4": -119.6}, {"member": "an amino group (silicon nitride, as Si(NH2)4), at its H–NHSi(NH2)3: Zr(N(CH3)2)4 + Si(NH2)4 → Zr(NHSi(NH2)3)(N(CH3)2)3 + HN(CH3)2", "note": "The highest saddle is also held by another of the model's groups (Zr–N 2.45 Å, order 0.37). Unless that is a neighbouring group of the site itself, a surface may not offer it, so the saddle may lie too low. Its own record has other doubts.", "ωB97M-V": -27.8, "PW6B95-D3(BJ)": -24.5, "PBE0-D3(BJ)": -25.2, "r²SCAN-D4": -22.9}, {"member": "an imide bridge (silicon nitride, as SiH3NHSiH3), at its H–N(SiH3)2: Zr(N(CH3)2)4 + SiH3NHSiH3 → Zr(N(SiH3)2)(N(CH3)2)3 + HN(CH3)2", "note": "Its own record has doubts.", "ωB97M-V": -11.8, "PW6B95-D3(BJ)": -13.1, "PBE0-D3(BJ)": -18.7, "r²SCAN-D4": -14.2}], "agreement": {"margin": 4.0, "all methods": {"on_each_member's_sign": {"agree": 8, "disagree": 0}, "on_each_pair's_order": {"agree": 26, "disagree": 1, "too_close_to_tell": 1}}, "PW6B95-D3(BJ) against ωB97M-V": {"on_each_member's_sign": {"agree": 8, "disagree": 0}, "on_each_pair's_order": {"agree": 26, "disagree": 0, "too_close_to_tell": 2}, "mean_difference": -1.08, "mean_absolute_difference_as_percent_of_the_mean_size": 6.6, "mean_absolute_difference_in_changes_between_members_as_percent_of_their_mean_size": 8.5}, "PBE0-D3(BJ) against ωB97M-V": {"on_each_member's_sign": {"agree": 8, "disagree": 0}, "on_each_pair's_order": {"agree": 26, "disagree": 0, "too_close_to_tell": 2}, "mean_difference": 0.1, "mean_absolute_difference_as_percent_of_the_mean_size": 8.3, "mean_absolute_difference_in_changes_between_members_as_percent_of_their_mean_size": 10.3}, "r²SCAN-D4 against ωB97M-V": {"on_each_member's_sign": {"agree": 8, "disagree": 0}, "on_each_pair's_order": {"agree": 26, "disagree": 0, "too_close_to_tell": 2}, "mean_difference": 4.7, "mean_absolute_difference_as_percent_of_the_mean_size": 14.3, "mean_absolute_difference_in_changes_between_members_as_percent_of_their_mean_size": 14.2}}}]}